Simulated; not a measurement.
{"formula": "La5AgBi3", "space_group": "P6_3/mcm", "property": "plasma frequency and Fermi velocity", "method": {"name": "r²SCAN+rVV10", "program": "The DFT code and BoltzTraP2 26.3.1", "known_error": "In our tests on 28 metals, its plasma frequencies missed the measured ones by 13% in the median and were mostly too high, most of all in the magnets Fe and FeSn, at 1.7 and 2.6 times the measured."}, "notes": ["BoltzTraP2 interpolated the bands from 1500 irreducible k-points. The sums over the Fermi surface are at 300 K, without spin–orbit coupling. The plasma frequency is Drude's, unscreened. All electrons are taken to have one mean free path λ, which isn't calculated. Correlations that make electrons heavier are left out.", "These are the figures of the magnetic order that is given, and can change much with that order."], "caution": "The crystal's structure or ground state is in some doubt; see the notes after the results.", "values": {"plasma_frequency_eV": 2.43, "rms_fermi_velocity_1e5_m_per_s": 2.8, "resistivity_times_mean_free_path_1e-16_ohm_m2": 26.5, "lowest_plasma_frequency_eV": 1.7, "highest_plasma_frequency_eV": 3.45, "resistivity_times_mean_free_path_along_best_axis_1e-16_ohm_m2": 14.1, "resistivity_times_mean_free_path_along_worst_axis_1e-16_ohm_m2": 47.6, "spin_polarisation_of_current_percent": 18}, "structure": {"cell": {"a": 9.857, "c": 6.741}, "sites": [["La", "4d", "1/3", "2/3", 0], ["La", "6g", 0.2724, 0, 0.25], ["Ag", "2b", 0, 0, 0], ["Bi", "6g", 0.6227, 0, 0.25]], "relaxed_in": "r²SCAN+rVV10", "starting_structure": "a guess, made by putting other elements into a known structure and scaling its cell"}, "ground_state": {"method": "r²SCAN+rVV10", "program": "dft", "energy_above_hull_meV_per_atom": 16, "magnetic_order": "ferromagnetic", "kind_of_order_is_decided_in_this_method": false}, "notes_on_the_results": {"notes": ["The plasma frequency is 1.70 eV in the ab plane and 3.45 along c, with a root mean square of 2.43.", "The resistivity times λ is 47.6 × 10⁻¹⁶ Ω m² in the ab plane and 14.1 along c, with a harmonic mean of 26.5.", "The mean plasma frequency is 1.86 eV for the majority spin and 1.55 eV for the minority spin, which add in squares. In these sums the two spins have 0.43 and 0.47 states per eV and atom, with root-mean-square velocities of 3.12 and 2.48 × 10⁵ m/s. With one relaxation time, the current's spin polarisation is 18%, in favour of the majority spin.", "The remaining notes are on the crystal's structure and ground state.", "The magnetic order is undecided, since the lowest states are too close to rank with confidence. DFT often gives a metal weak moments that the real one lacks, so this one's may not be real."]}, "run_times": {"this_property": ["r²SCAN+rVV10 single point with band energies, 13 runs (18 atoms, 200 k-points, spin-polarised): from 74 s (bands at 20 k-points) to 5.2 min (bands at 320 k-points) on 16 vCPUs, summing to 47 min.", "BoltzTraP2, band interpolation and Boltzmann transport, 6 runs (18 atoms, 23 bands): from 4 s (20 irreducible k-points) to 30 s (1,500 irreducible k-points) on 4 vCPUs (AMD EPYC), summing to 60 s.", "Together these used 13 vCPU-hours."]}}